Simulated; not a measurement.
{"property": "the segregation of a surface solute to a step, and its effect on the step's energy", "crystal": "fcc Cu", "terrace": "(111)", "step": "the B step (close-packed, with a triangular microfacet)", "guest": "Pt", "series": ["Solutes at the B step (close-packed, with a triangular microfacet) on Cu(111), by the guest", "Pt as a solute at steps, by the surface and its step"], "method": "Plane-wave PAW DFT in VASP 6.6.1, in r²SCAN+rVV10, PBEsol and RPBE, with the datasets Cu and Pt (made for PBE), a cutoff of 400 eV and 0.3 eV of first-order Methfessel–Paxton smearing, from which the energies are extrapolated to none. In rVV10, b is 11.95. PBEsol relaxed the atoms, keeping their symmetry, until no force passed 0.019 eV/Å, with rough real-space projectors and 8 k-points in the whole zone. Each method's energy is a single point on that structure, stretched to the method's own bulk lattice, on 40 k-points in PBEsol and as dense a mesh in the others. The runs have no spin. There is no spin–orbit, zero-point or thermal term. No reconstruction was tried, though some real faces and edges have one. The slab is a (332) vicinal face of 81 atoms, about 5 layers thick with its lowest 39 atoms held, whose terraces are 11.7 Å wide. It has one guest in each 7.6 Å along the steps. The k-mesh is about 1.4 times as dense each way as our usual one. All sites share that cell and k-mesh, and the single points have a dipole correction.", "definitions": "The guest took the place of one Cu atom in the top layer: in the terrace's middle, in the step's edge, or in its foot, which is the lower terrace's first bare row. It was also added against the step, where the next row would begin, and in each sort of hollow in the terrace's middle. Those slabs have one more Cu atom, which is counted at the bulk metal's energy, as if it came from a kink. Deeper sites, kinks and pairs of guests weren't tried, and any of them may lie lower. The binding is the lowest energy in the terrace's middle less the lowest at the step, so a positive one means that the guest gathers at steps. The ratio of occupancies is the Boltzmann factor of that alone, for dilute guests in equilibrium. The change in the step's energy is for moving one guest from the terraces to each 7.6 Å of step. Distances are PBEsol's, with the edge and the terrace's plane taken at the unrelaxed sites, and neighbours' coordinates are along the step, across it towards the lower terrace, and up from the terrace. A change in the work function is from the clean slab's, is converged only to about 0.04 eV, and is left out where a run's density hadn't settled enough for that.", "known_errors": "This method missed our check against 30 observations of whether a guest gathers at steps, which asked it to beat always guessing steps. The sign of r²SCAN+rVV10's binding was right in 27 of the 29 that it was run on, and PBEsol's and RPBE's in 28 of 30, exactly as many as by that guess. Every wrong sign was that of a binding within about 0.06 eV of zero, and r²SCAN+rVV10's for Fe in Pt compared unlike magnetic states. The test is weak: only two of the observed guests stay on terraces, several were seen as rows and not as single atoms, and it doesn't test the binding's size. Those counts are for our usual k-mesh. On a denser one, r²SCAN+rVV10's binding of S on Cu(100) goes from just under zero to 0.02 eV, which makes that sign wrong too. The cell's size is the largest numerical error that we found. In PBEsol tests of guests on Cu, Mo and Ru, terraces about 1.5 times as wide moved the binding by 0.01 to 0.12 eV, which is 5 to 40% of those over 0.1 eV. From five to seven layers, that of Cu in Mo ranged from 0.30 to 0.35 eV. From five to eight, that of In in Cu fell from 0.13 to 0.09 eV, though on a denser k-mesh only from 0.11 to 0.10. Denser meshes moved four guests' bindings by at most 0.02 eV (17%), but that of S on a thinner slab of Cu(100) from 0.03 to 0.06 eV. For 40 guests on Cu and Ag that we chose for their sensitivity to the mesh, one 1.4 times as dense each way as our usual one moved the bindings by a median of 0.03 eV and by at most 0.05 eV, and those over 0.1 eV by 4 to 30%. On Al, a mesh 1.7 times as dense each way as our usual one moved them by up to 0.05 eV, which took that of Ag from 0.25 to 0.20 eV (20%). Relaxing in each method moved those of In and O on Cu, which have no spin, by under 0.01 eV (5%). In r²SCAN+rVV10 it lowered that of Mo in Cu, whose moment differs between methods, by 0.03 eV (19%). Randomly moved starts found no lower site in four cases.", "binding_to_the_step_eV": {"r²SCAN+rVV10": 0.06, "PBEsol": 0.08, "RPBE": 0.07}, "agreement": "The methods agree on its sign, and their range is 37% of their mean.", "energies_relative_to_that_in_the_terrace_eV": {"in the edge": {"r²SCAN+rVV10": 0.24, "PBEsol": 0.26, "RPBE": 0.21}, "in the foot": {"r²SCAN+rVV10": -0.06, "PBEsol": -0.08, "RPBE": -0.07}, "added against the step": {"r²SCAN+rVV10": 0.91, "PBEsol": 0.96, "RPBE": 0.76}, "added on the terrace": {"r²SCAN+rVV10": 1.97, "PBEsol": 2.04, "RPBE": 1.6}}, "lowest_at_the_step": {"r²SCAN+rVV10": "in the foot", "PBEsol": "in the foot", "RPBE": "in the foot"}, "check_of_the_k_mesh": "On the relaxations' mesh, which is about 2.1 times as coarse each way, PBEsol's binding changes by +8 meV (10%), and its energies relative to the terrace by up to 42 meV.", "log10_of_the_ratio_of_the_best_step_site's_occupancy_to_the_best_terrace_site's": {"25 °C": {"r²SCAN+rVV10": 0.9, "PBEsol": 1.4, "RPBE": 1.2}, "200 °C": {"r²SCAN+rVV10": 0.6, "PBEsol": 0.9, "RPBE": 0.8}, "400 °C": {"r²SCAN+rVV10": 0.4, "PBEsol": 0.6, "RPBE": 0.5}}, "change_in_the_step's_energy_at_this_coverage_meV_per_ang": {"r²SCAN+rVV10": -7, "PBEsol": -11, "RPBE": -9}, "clean_step_energy_from_thicker_slabs_meV_per_ang": {"r²SCAN+rVV10": 125, "PBEsol": 119, "RPBE": 84}, "sites": [{"site": 1, "place": "in the terrace", "nearest_atoms": "6 Cu of the terrace at 2.54 to 2.55 Å and 3 Cu beneath the surface at 2.56 Å", "above_the_terrace's_plane_ang": 0.0, "energy_relative_to_that_in_the_terrace_eV": {"r²SCAN+rVV10": 0.0, "PBEsol": 0.0, "RPBE": 0.0}, "neighbours_from_the_guest_ang": ["Cu 1.28 2.19 -0.03", "Cu -1.28 2.19 -0.03", "Cu 1.28 -2.20 0.04", "Cu -1.28 -2.20 0.04", "Cu 2.55 0.00 -0.01", "Cu -2.55 0.00 -0.01", "Cu 1.27 0.72 -2.10", "Cu -1.27 0.72 -2.10", "Cu 0.00 -1.50 -2.08"]}, {"site": 2, "place": "in the edge", "nearest_atoms": "1 Cu beneath the surface at 2.50 Å, 2 Cu of the foot at 2.53 Å, 2 Cu of the terrace at 2.53 Å and 2 Cu of the edge at 2.54 Å", "beyond_the_edge_ang": -0.06, "above_the_edge_ang": -0.07, "energy_relative_to_that_in_the_terrace_eV": {"r²SCAN+rVV10": 0.24, "PBEsol": 0.26, "RPBE": 0.21}, "change_in_the_work_function_eV": {"PBEsol": 0.11}, "neighbours_from_the_guest_ang": ["Cu 0.00 -1.40 -2.07", "Cu -1.27 -2.18 0.02", "Cu 1.27 -2.18 0.02", "Cu -1.27 0.87 -2.00", "Cu 1.27 0.87 -2.00", "Cu 2.54 -0.01 -0.04", "Cu -2.54 -0.01 -0.04"]}, {"site": 3, "place": "in the foot", "nearest_atoms": "2 Cu of the edge at 2.51 Å, 2 Cu of the terrace at 2.53 Å, 2 Cu of the foot at 2.55 Å and 5 Cu beneath the surface at 2.58 to 2.65 Å", "beyond_the_edge_ang": 0.81, "above_the_edge_ang": -2.0, "energy_relative_to_that_in_the_terrace_eV": {"r²SCAN+rVV10": -0.06, "PBEsol": -0.08, "RPBE": -0.07}, "neighbours_from_the_guest_ang": ["Cu 1.29 -0.95 1.94", "Cu -1.29 -0.95 1.94", "Cu 1.28 2.18 -0.05", "Cu -1.28 2.18 -0.05", "Cu 2.55 -0.01 -0.03", "Cu -2.55 -0.01 -0.03", "Cu 1.28 0.65 -2.15", "Cu -1.28 0.65 -2.15", "Cu 1.28 -2.29 -0.11", "Cu -1.28 -2.29 -0.11", "Cu 0.00 -1.54 -2.15"]}, {"site": 4, "place": "added against the step", "nearest_atoms": "1 Cu of the foot at 2.45 Å, 2 Cu of the terrace at 2.49 Å and 2 Cu of the edge at 2.50 Å", "beyond_the_edge_ang": 2.08, "above_the_edge_ang": -0.11, "energy_relative_to_that_in_the_terrace_eV": {"r²SCAN+rVV10": 0.91, "PBEsol": 0.96, "RPBE": 0.76}, "neighbours_from_the_guest_ang": ["Cu 0.00 -1.37 -2.03", "Cu -1.29 0.89 -1.94", "Cu 1.29 0.89 -1.94", "Cu -1.27 -2.15 0.03", "Cu 1.27 -2.15 0.03"]}, {"site": 5, "place": "added on the terrace, in an fcc hollow", "nearest_atoms": "3 Cu of the terrace at 2.40 Å", "above_the_terrace's_plane_ang": 1.8, "energy_relative_to_that_in_the_terrace_eV": {"r²SCAN+rVV10": 1.97, "PBEsol": 2.04, "RPBE": 1.6}, "neighbours_from_the_guest_ang": ["Cu 0.00 -1.52 -1.85", "Cu 1.32 0.77 -1.85", "Cu -1.32 0.77 -1.85"]}, {"site": 6, "place": "added on the terrace, in an hcp hollow", "nearest_atoms": "3 Cu of the terrace at 2.40 to 2.41 Å", "above_the_terrace's_plane_ang": 1.82, "energy_above_this_place's_lowest_in_the_relaxations_eV": {"PBEsol": 0.02}}], "clean_slab_in_PBEsol": {"work_function_eV": 4.75, "atom_of_the_terrace": {"neighbours_within_3.0_ang": 9, "filled_d_states'_centre_relative_to_the_Fermi_level_eV": -2.59}, "atom_of_the_foot": {"neighbours_within_3.0_ang": 11, "filled_d_states'_centre_relative_to_the_Fermi_level_eV": -2.82}, "atom_of_the_edge": {"neighbours_within_3.0_ang": 7, "filled_d_states'_centre_relative_to_the_Fermi_level_eV": -2.44}}, "bulk_lattices_ang": {"r²SCAN+rVV10": {"a": 3.571}, "PBEsol": {"a": 3.57}, "RPBE": {"a": 3.677}}, "run_times": ["r²SCAN+rVV10 fit of a bulk lattice, in VASP (1 atoms): 269 s on 16 vCPUs (AMD EPYC).", "PBEsol fit of a bulk lattice, in VASP (1 atoms): 50 s on 16 vCPUs (AMD EPYC).", "RPBE fit of a bulk lattice, in VASP (1 atoms): 55 s on 16 vCPUs (AMD EPYC).", "PBEsol relaxation of a slab, in VASP (27 atoms): 444 s on 16 vCPUs (AMD EPYC).", "PBEsol relaxation of a slab, in VASP, 6 runs (81 to 82 atoms): 617 to 1,241 s each on 32 vCPUs (AMD EPYC).", "PBEsol single point of a slab, in VASP, 6 runs (81 to 82 atoms): 804 to 2,723 s each on 32 vCPUs (AMD EPYC, Intel Xeon).", "r²SCAN+rVV10 single point of a slab, in VASP, 5 runs (81 to 82 atoms): 1,484 to 3,570 s each on 32 vCPUs (AMD EPYC, Intel Xeon).", "RPBE single point of a slab, in VASP, 5 runs (81 to 82 atoms): 991 to 2,063 s each on 32 vCPUs (AMD EPYC, Intel Xeon)."]}